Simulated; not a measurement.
{"formula": "Cs6InP3", "space_group": "P2_1/m", "property": "orbital make-up of the electronic states", "method": {"name": "r²SCAN+rVV10, with Löwdin's projections of the states", "program": "our DFT code", "known_error": "In our tests on 61 crystals, our DFT code and VASP agreed within 0.05 eV on a centre and 1 point on a share nine times in ten, but another choice of orbitals often changes a share by 10 to 60% of itself, and typically moves a centre by 0.1 eV, or by 0.3 for an early metal's d and 0.7 for a metal's p."}, "notes": ["Our DFT code projects the states on free atoms' orbitals, made orthogonal by Löwdin's method, and our own script averages over energy, so counts and shares are approximate.", "A shell's centre is the mean energy of the middle 80% of its filled states, over all its element's atoms, and its marks are the means around their 10% and 90% points. Its count includes its share of the bonds, so a formally empty shell has one too.", "Energies are from the valence-band top, and states are counted down to −17 eV. A shell may have gaps between its marks, so its centre is a mean and needn't be a level. Weight in a distant band can pull a mark far out, and the centre too.", "The shares of the highest filled and the lowest empty state are means over any states that are degenerate with them. Those within 0.3 eV can differ, since a flatter band nearby can outweigh that state.", "The empty d shell of Cs isn't projected on, so the other atoms' shares take in part of that weight.", "These states are calculated without spin–orbit coupling, which would split Cs 5p and In 5p.", "The remaining notes are on the crystal's structure and ground state.", "The gap in r²SCAN+rVV10 is typically 20 to 30% too narrow, by our tests."], "caution": "Some of these results are doubtful; see the notes after them.", "values": {"filled_shells": {"Cs 5p": {"electrons_per_atom": 5.9, "centre_eV": -9.7, "lower_mark_eV": -10.5, "upper_mark_eV": -8.8}, "In 5s": {"electrons_per_atom": 1.1, "centre_eV": -5.41, "lower_mark_eV": -9.6, "upper_mark_eV": -3.9}, "In 5p": {"electrons_per_atom": 2.0, "centre_eV": null, "lower_mark_eV": null, "upper_mark_eV": -1.1}, "P 3p": {"electrons_per_atom": 4.5, "centre_eV": -0.71, "lower_mark_eV": -2.5, "upper_mark_eV": -0.1}}, "shares_within_0.3_eV_of_the_valence_band_top_percent": {"P 3p": 88, "the rest": 12}, "shares_within_0.3_eV_of_the_conduction_band_bottom_percent": {"In 5p": 30, "P 3p": 15, "In 5s": 3, "the rest": 52}, "shares_of_the_highest_filled_state_percent": {"P 3p": 91, "the rest": 9}, "shares_of_the_lowest_empty_state_percent": {"P 3p": 6, "In 5s": 3, "the rest": 91}}, "structure": {"cell": {"a": 10.2, "b": 6.23, "c": 11.86, "beta": 101.48}, "sites": [["Cs", "2e", 0.0388, 0.25, 0.0744], ["Cs", "2e", 0.0565, 0.25, 0.4545], ["Cs", "2e", 0.3717, 0.25, 0.9849], ["Cs", "2e", 0.3866, 0.25, 0.3254], ["Cs", "2e", 0.4062, 0.25, 0.6389], ["Cs", "2e", 0.7461, 0.25, 0.217], ["In", "2e", 0.8291, 0.25, 0.7228], ["P", "2e", 0.0801, 0.25, 0.7709], ["P", "2e", 0.6902, 0.25, 0.88], ["P", "2e", 0.7106, 0.25, 0.5142]], "relaxed_in": "r²SCAN+rVV10", "starting_structure": "a guess, made by putting other elements into another crystal's structure, and relaxing or resizing it with learned potentials"}, "ground_state": {"method": "r²SCAN+rVV10", "program": "our DFT code", "energy_above_hull_meV_per_atom": 0, "magnetic_order": "none"}, "notes_on_the_results": {"notes": ["Part of In 5p lies far down, among the s bands, which pull its lower mark down to −9.3 eV, and can pull its centre too, which comes out at −3.49 eV, so neither is given as a value.", "The highest energy at which Cs 5p holds most of the states is −8.61 eV, with no empty range between that and the next filled states.", "The rest of the states lies in shells that aren't named, such as most elements' outer s, or in no orbital, as between the atoms. At the conduction-band bottom it is so large that the named shells are a poor description. Most metals' empty p shells aren't projected on, so their neighbours' counts and shares take in part of that weight."]}, "run_times": {"this_property": ["Our DFT code, r²SCAN+rVV10 single point with density of states (20 atoms, 36 k-points, 270-point k-mesh for the density of states): 2.2 min on 16 vCPUs (Intel Xeon)."]}}